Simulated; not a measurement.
{"material": "R-3m NaInSe₂(01-12) on R3m Sb₂TeSe₂(0001)", "family": "junctions of semiconductors and insulators", "design": {"substrate": "Sb2TeSe2", "film": "NaInSe2", "fit": 1}, "method": "One abrupt interface between two stoichiometric slabs in vacuum, at 0 K, with the film strained to the substrate. Indices are on the axes of each space group's standard setting. Each crystal was relaxed beforehand in r²SCAN+rVV10 in VASP. The learned potential PET-MAD ranked its faces and endings, and with D3 chose the arrangement, and but for magnetic metals and some other magnets set the film's thinning and inner displacements and each slab's far face, which DFT holds as they are. r²SCAN+rVV10 in our DFT code (PAW, 480 eV, dipole correction) relaxed up to 6 Å on each side of the interface, and the same atoms of each slab alone, for up to three pairs of endings. The values are those of the pair with the highest work of separation less the cost of its two cuts, which is the potential's less what the bare slabs gain in DFT. Band edges are those of the unstrained bulk crystals in HSE06, plus any spin–orbit shift, lined up by the atoms' potentials in each slab's middle, and followed to the interface along any field there. The spin–orbit shifts of Sb₂TeSe₂ are HSE06's own, on that build. They're how far the whole zone's edges move, against the mean potential, when the coupling is turned on. The spin–orbit shifts of NaInSe₂ are from r²SCAN in VASP. A bare slab's levels follow its field only until a band edge reaches the Fermi level, but the dipole follows it all the way, as the joined cell's levels do.", "check_against_measurements": {"summary": "The valence offsets were compared with published measurements on 103 pairs, whatever face was measured, and the conduction offsets on 40, many of them derived from measured gaps. They were 0.91 and 0.93 eV off (root mean square). Half of the valence offsets were within 0.38 eV, but 19 missed by over 1 eV, and the worst by 3.9 eV. Sorted afterwards, those with a face that is said to be made neutral by a partly filled plane, or with a warning of a field, did no better than predicting no change, and those with a gap of over 6 eV were about 1.2 eV off. The work and the dipole are unchecked. About a fifth of the library was added after this comparison: most of its magnets, ordered alloys and semimetals, every crystal of over 24 atoms, and those with Pr, Nd or a noble gas.", "properties": {"valence offset": {"bar": "missed, with a mean error in a change of 0.92 eV, against a bar of 0.35 and 1.76 for predicting no change", "least_change_taken_as_resolved": "0.95 eV"}, "conduction offset": {"bar": "missed, with a mean error in a change of 0.70 eV, against a bar of 0.35 and 1.42 for predicting no change", "least_change_taken_as_resolved": "0.95 eV"}}}, "known_limit": "Our DFT code often warns that a k-mesh, which is shifted off Γ, lacks the crystal's symmetry. For 107 bulk crystals with that warning, the HSE06 gaps were within 0.1 eV of VASP's. Its effect on the slabs is untested.", "warnings": ["Nothing tests how far the two crystals would react in time, or whether this interface could be grown. Other faces, endings or oxygen contents can give very different values."], "caution": "Some of these results are doubtful; see the notes after them.", "substrate": {"formula": "Sb2TeSe2", "space_group": "R3m", "lattice_lengths_A": [4.113, 4.113, 29.757], "face": "(0001)", "cells_in_the_ending": 1, "outer_planes_before_relaxing": "Te, Sb at 1.8 Å", "on_the_relaxed_bare_face": "each element's outermost atom lies at a depth of 0.0 Å for Te, 1.8 Å for Sb and 3.6 Å for Se", "hse06_gap_eV": 0.33, "r2scan_rvv10_gap_without_spin_orbit_coupling_eV": 0.57, "spin_orbit_coupling_included": true, "bare_ionisation_energy_eV": null, "bare_electron_affinity_eV": null}, "film": {"formula": "NaInSe2", "space_group": "R-3m", "lattice_lengths_A": [3.979, 3.979, 20.692], "face": "(01-12)", "cells_in_the_ending": 1, "outer_planes_before_relaxing": "Se, NaIn at 1.6 Å (the cut goes through a plane of Se₂, and leaves it partly filled, with Se)", "on_the_relaxed_bare_face": "each element's outermost atom lies at a depth of 0.0 Å for Se, 1.5 Å for In and 1.6 Å for Na", "note": "The lattice lengths are the unstrained crystal's, and the bare levels the strained film's.", "hse06_gap_eV": 1.78, "r2scan_rvv10_gap_without_spin_orbit_coupling_eV": 1.46, "spin_orbit_coupling_included": true, "bare_ionisation_energy_eV": 6.29, "bare_electron_affinity_eV": 4.51}, "fit": "1 cell of NaInSe₂(01-12) on 2 of Sb₂TeSe₂(0001), with [2-1-10] along [1-210], in 29.3 Å² and 58 atoms; the film is strained by +3.4% and −2.0% in the plane and −0.5% along its normal", "values": {"valence_offset_eV": -1.25, "conduction_offset_eV": 0.2, "work_of_separation_J_per_m2": 0.21, "shortest_distance_across_A": 3.55, "interface_dipole_eV": 0.09, "alignment": "straddling (type I), with the lower conduction edge in Sb₂TeSe₂ and the higher valence edge in Sb₂TeSe₂"}, "standard_errors": {"valence_offset_eV": 0.2, "conduction_offset_eV": 0.2, "interface_dipole_eV": 0.2}, "definitions": {"valence_offset_eV": "The film's valence edge less the substrate's.", "conduction_offset_eV": "The film's conduction edge less the substrate's.", "work_of_separation_J_per_m2": "The energy to part the interface into two relaxed slabs, with the film still strained.", "shortest_distance_across_A": "The shortest distance between an atom of the substrate and one of the film.", "interface_dipole_eV": "How far joining raises the film's levels against the substrate's, from where a common vacuum level puts them.", "standard_errors": "Rough allowances for tied endings, a field in a slab, charge in r²SCAN's bands or a semimetal's gap on the k-mesh. They aren't statistical, and leave out the method's own error."}, "search": ["the learned potential PET-MAD, with D3's dispersion, relaxed 32 placings, and has a work of separation of 0.26 J/m² for this one", "Sb₂TeSe₂ ends, before relaxing and in one cell of its face, in Te, Sb at 1.8 Å", "NaInSe₂ ends, before relaxing and in one cell of its face, in Se, NaIn at 1.6 Å (the cut goes through a plane of Se₂, and leaves it partly filled, with Se)"], "other_endings": [], "bonding": "shortest distance across 3.55 Å (Se–Te, the film's atom first); contacts within 1.17 times their covalent radii and 0.7 Å of both atoms' shortest: none", "structure": {"cell_A": [[4.113, 0.0, 0.0], [0.0, 7.125, 0.0], [0.0, 0.0, 67.2]], "symbols": "Se Sb Se Sb Te Se Sb Se Sb Te Se Sb Se Sb Te Se Sb Se Sb Te Se Sb Se Sb Te Se Sb Se Sb Te Se Na In Se Se Na In Se Se Na In Se Se Na In Se Se Na In Se Se Na In Se Se Na In Se", "substrate_atoms": 30, "positions_from_the_learned_potential_A": [[0.01, 2.37, 7.54], [2.06, 3.56, 9.03], [2.06, 1.19, 10.86], [0.0, 2.37, 12.71], [0.0, 0.0, 14.48], [2.06, 1.19, 17.47], [4.11, 2.37, 18.98], [0.0, 0.0, 20.78], [2.06, 1.19, 22.63], [0.0, 2.37, 24.4], [0.0, 0.0, 27.39], [2.06, 1.19, 28.9], [4.11, 2.4, 30.71], [4.11, 7.12, 32.56], [2.05, 1.16, 34.29], [2.06, 5.94, 7.54], [0.0, 7.12, 9.03], [0.01, 4.75, 10.86], [2.06, 5.94, 12.71], [2.06, 3.56, 14.48], [0.0, 4.75, 17.47], [2.06, 5.94, 18.98], [2.06, 3.56, 20.78], [0.0, 4.75, 22.63], [2.06, 5.94, 24.4], [2.06, 3.56, 27.39], [4.11, 4.75, 28.9], [2.06, 5.91, 30.67], [2.05, 3.57, 32.59], [4.11, 4.78, 34.34], [0.19, 4.51, 59.66], [0.18, 6.97, 58.06], [2.25, 3.87, 58.12], [0.15, 2.47, 56.58], [2.23, 5.82, 56.3], [2.22, 1.15, 54.82], [0.17, 4.61, 54.83], [2.22, 3.57, 53.24], [0.16, 6.78, 53.16], [0.16, 2.15, 51.58], [2.22, 5.71, 51.58], [0.17, 4.64, 49.99], [2.22, 0.72, 49.91], [2.22, 3.21, 48.32], [0.17, 6.78, 48.32], [2.22, 5.71, 46.73], [0.16, 1.79, 46.65], [0.16, 4.28, 45.07], [2.22, 0.72, 45.07], [0.17, 6.78, 43.48], [2.22, 2.86, 43.4], [2.23, 5.32, 41.86], [0.15, 1.81, 41.84], [2.19, 0.62, 40.31], [0.21, 4.01, 40.09], [0.12, 6.6, 38.53], [2.11, 2.64, 38.61], [0.03, 2.01, 37.03]], "relaxed_positions_A": [[0.01, 2.37, 7.54], [2.06, 3.56, 9.03], [2.06, 1.19, 10.86], [0.0, 2.37, 12.71], [0.0, 0.0, 14.48], [2.06, 1.19, 17.47], [4.11, 2.37, 18.98], [0.0, 0.0, 20.78], [2.06, 1.19, 22.63], [0.0, 2.37, 24.4], [0.0, 0.0, 27.39], [2.06, 1.19, 28.9], [4.11, 2.39, 30.76], [4.11, 7.1, 32.55], [2.05, 1.14, 34.3], [2.06, 5.94, 7.54], [0.0, 7.12, 9.03], [0.01, 4.75, 10.86], [2.06, 5.94, 12.71], [2.06, 3.56, 14.48], [0.0, 4.75, 17.47], [2.06, 5.94, 18.98], [2.06, 3.56, 20.78], [0.0, 4.75, 22.63], [2.06, 5.94, 24.4], [2.06, 3.56, 27.39], [4.11, 4.75, 28.9], [2.05, 5.91, 30.7], [2.05, 3.56, 32.58], [4.11, 4.77, 34.37], [0.22, 4.52, 59.71], [0.2, 6.99, 58.11], [2.27, 3.88, 58.17], [0.18, 2.48, 56.63], [2.25, 5.83, 56.36], [2.24, 1.16, 54.88], [0.19, 4.62, 54.88], [2.25, 3.59, 53.3], [0.19, 6.79, 53.22], [0.19, 2.16, 51.63], [2.25, 5.72, 51.63], [0.19, 4.65, 50.04], [2.25, 0.74, 49.96], [2.25, 3.23, 48.38], [0.19, 6.79, 48.37], [2.25, 5.72, 46.79], [0.19, 1.8, 46.71], [0.19, 4.3, 45.12], [2.25, 0.73, 45.12], [0.19, 6.79, 43.53], [2.25, 2.87, 43.45], [2.27, 5.32, 41.89], [0.17, 1.83, 41.86], [2.21, 0.63, 40.36], [0.28, 4.02, 40.16], [0.13, 6.58, 38.52], [2.07, 2.63, 38.61], [-0.0, 2.02, 37.07]], "largest_force_eV_per_A": 0.023}, "notes_on_the_results": {"warnings": ["The slab of Sb₂TeSe₂ carries a field, by which its levels are put 0.63 eV lower at the interface than in its middle. The values are less sure for that.", "In the slab of Sb₂TeSe₂, the elements' potentials have shifted from the bulk's by amounts that differ by 0.32 eV, and their mean places its edges.", "Spin–orbit coupling may close or invert Sb₂TeSe₂'s gap, so its edges may be out by a few tenths of an eV.", "NaInSe₂'s bare levels, and so the dipole, are those of its partly filled plane, and may be far from a real surface's. So may the line-up, where the crystals hardly bond.", "In r²SCAN's narrower gaps the two crystals' bands overlap, so charge that passes between them may make the offsets too small.", "The comparison with measurements had no search of the whole zone, and took every spin–orbit shift from r²SCAN, so it doesn't test how the edges of Sb₂TeSe₂ are found here."], "why_null": "Values of bare_ionisation_energy_eV and bare_electron_affinity_eV that aren't known to be sound are left out."}, "run_times": ["structure search with the learned potential PET-MAD and D3 (58 atoms): 127 s on 16 vCPUs (AMD EPYC).", "r²SCAN+rVV10 potentials and edges of a bulk crystal in our DFT code, 2 runs (4 to 5 atoms): 6 to 10 s each on 16 vCPUs (AMD EPYC).", "HSE06 band edges of a bulk crystal in our DFT code, 2 runs (4 to 5 atoms): 7 to 21 s each on 16 vCPUs (AMD EPYC, Intel Xeon).", "r²SCAN+rVV10 relaxation of a slab in our DFT code, 3 runs (28 to 58 atoms): 48 to 178 s each on 16 vCPUs (Intel Xeon).", "r²SCAN+rVV10 single point of a slab in our DFT code, 3 runs (28 to 58 atoms): 40 to 166 s each on 16 vCPUs (Intel Xeon).", "HSE06 band edges of Sb₂TeSe₂, at listed points and over the zone, in our DFT code (5 atoms): 22 s on 16 vCPUs (Intel Xeon).", "HSE06 band edges of Sb₂TeSe₂ over the zone, without and with spin–orbit coupling, each started from r²SCAN, in our DFT code (5 atoms): 251 s on 16 vCPUs (Intel Xeon).", "HSE06 band edges of NaInSe₂, at listed points and over the zone, in our DFT code (4 atoms): 18 s on 16 vCPUs (AMD EPYC)."]}